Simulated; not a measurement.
{"formula": "La3Gd5O12", "space_group": "I2_12_12_1", "property": "phonon spectrum", "method": {"name": "harmonic phonons by finite displacements in r²SCAN", "program": "The DFT code for the forces and phonopy 4.13 for the interpolation, with our own scripts for the force constants and sums", "known_error": "In our tests of r²SCAN on magnetic insulators, mostly with a U, the highest optical frequency at Γ, without any longitudinal shift, was typically 1% from the measured one and at worst 35% (17 crystals), and the entropy, which lacks the spins' part, up to 22% too low (4)."}, "notes": ["The force constants are from frozen waves at 5 distinct wavevectors, on a superlattice that is at least 19 Å across.", "The LO–TO splitting is from Born charges and ε∞ found by perturbation theory with PBEsol, on the crystal as relaxed in PBEsol, so the longitudinal modes and the highest frequency are less sure than the rest.", "The optical frequencies at Γ are without the shift of the longitudinal modes.", "The sums over the modes are given whether or not the crystal survives to each temperature, and leave out anharmonicity, thermal expansion and the spins' part.", "The forces are those of its calculated ferrimagnetic order at 0 K.", "An instability between the calculated wavevectors could be missed, as could a weak one to a uniform strain.", "The Debye temperature is that of a Debye spectrum with the same mean frequency, and can lie far from the usual one, which rests on the sound waves.", "The dispersion's lines are in the reciprocal axes of the conventional cell, and run from Γ up to the wave that doubles the primitive cell. A point with * is interpolated, which is least sure for the lowest branches, and can make a real mode imaginary. At ζ = 0 the longitudinal modes have their shift for that direction. Only the lowest and the highest modes are listed, and … stands for the rest.", "Wavevectors q are in the reciprocal axes of the conventional cell.", "The remaining notes are on the crystal's structure and ground state.", "The gap in r²SCAN is typically 20 to 30% too narrow, by our tests.", "r²SCAN can choose the wrong magnetic order, or give one to a crystal that really has none."], "caution": "The crystal's structure or ground state is in some doubt; see the notes after the results.", "values": {"has_imaginary_modes": false, "highest_frequency_cm-1": 565, "optical_frequencies_at_gamma_cm-1": [71, 77, 78, 80, 90, 90, 91, 92, 93, 97, 97, 97, 109, 111, 111, 112, 116, 117, 117, 127, 128, 129, 132, 134, 135, 138, 141, 142, 143, 145, 161, 163, 166, 167, 175, 175, 176, 176, 180, 183, 183, 187, 214, 215, 216, 228, 233, 237, 253, 254, 255, 264, 265, 265, 266, 270, 271, 271, 273, 276, 283, 283, 283, 298, 300, 301, 302, 303, 305, 305, 307, 318, 320, 320, 324, 329, 333, 333, 337, 337, 342, 345, 347, 349, 352, 357, 357, 358, 366, 383, 384, 384, 391, 391, 395, 398, 402, 407, 410, 418, 421, 424, 462, 495, 495, 504, 520, 520, 521, 525, 531, 536, 542, 546, 548, 548, 551], "highest_longitudinal_frequency_at_gamma_cm-1": 561, "frequencies_at_zone_boundary_cm-1": {"q = (0, 1/2, 1/2)": [48, 50, 62, 64, 72, 73, 84, 85, 86, 86, 92, 93, 98, 98, 100, 101, 111, 111, 112, 114, 115, 117, 119, 120, 124, 125, 126, 127, 135, 136, 141, 143, 152, 154, 161, 165, 166, 169, 173, 180, 189, 191, 195, 196, 200, 201, 204, 207, 225, 226, 240, 241, 246, 248, 258, 259, 262, 265, 269, 270, 279, 281, 285, 286, 287, 287, 298, 298, 302, 305, 308, 309, 312, 318, 322, 325, 325, 332, 334, 335, 336, 338, 343, 344, 345, 349, 351, 351, 356, 357, 360, 361, 383, 387, 392, 396, 399, 399, 403, 407, 415, 416, 420, 421, 484, 485, 498, 500, 508, 512, 522, 524, 530, 533, 538, 542, 551, 552, 560, 561], "q = (1/2, 1/2, 0)": [49, 49, 62, 63, 72, 74, 84, 84, 86, 87, 93, 93, 95, 96, 101, 103, 110, 112, 113, 114, 115, 117, 118, 119, 124, 125, 128, 129, 132, 134, 143, 143, 151, 154, 164, 166, 169, 170, 172, 184, 185, 187, 195, 197, 198, 199, 208, 209, 227, 231, 235, 237, 249, 250, 255, 258, 262, 264, 270, 274, 278, 280, 281, 286, 288, 289, 296, 300, 302, 302, 306, 308, 316, 318, 320, 325, 326, 327, 332, 334, 335, 338, 342, 344, 344, 349, 352, 354, 358, 360, 361, 365, 386, 389, 393, 395, 397, 398, 403, 408, 413, 415, 419, 422, 481, 486, 496, 502, 510, 512, 522, 523, 529, 537, 540, 540, 551, 553, 559, 561], "q = (1/2, 0, 1/2)": [49, 50, 62, 64, 70, 73, 82, 85, 86, 87, 93, 94, 97, 98, 101, 103, 108, 111, 112, 112, 116, 116, 119, 120, 124, 125, 127, 128, 135, 135, 141, 143, 151, 156, 163, 164, 165, 170, 176, 180, 188, 190, 195, 196, 199, 199, 206, 209, 228, 228, 235, 240, 246, 255, 258, 258, 263, 264, 271, 272, 278, 280, 283, 283, 286, 287, 293, 293, 302, 304, 308, 308, 315, 318, 320, 325, 328, 328, 333, 335, 339, 340, 344, 345, 346, 349, 351, 351, 354, 357, 361, 364, 386, 388, 391, 396, 397, 398, 405, 410, 413, 415, 417, 423, 483, 484, 497, 501, 510, 514, 520, 520, 531, 535, 540, 543, 548, 550, 562, 563], "q = (0, 0, 1)": [66, 68, 70, 70, 75, 76, 79, 80, 80, 84, 87, 87, 87, 88, 89, 99, 101, 102, 102, 103, 120, 122, 122, 131, 132, 133, 134, 139, 142, 142, 146, 147, 147, 156, 163, 167, 168, 170, 171, 173, 173, 176, 188, 190, 196, 206, 210, 212, 213, 226, 233, 235, 237, 246, 255, 259, 261, 266, 269, 272, 275, 280, 282, 283, 283, 285, 289, 294, 297, 302, 313, 314, 316, 320, 325, 327, 327, 331, 333, 333, 340, 340, 342, 346, 348, 351, 351, 358, 360, 361, 361, 363, 381, 387, 390, 393, 400, 402, 405, 412, 412, 414, 420, 421, 483, 486, 492, 508, 512, 515, 516, 526, 528, 529, 541, 544, 546, 561, 564, 565]}, "dispersion_cm-1": {"(ζ, 0, 0)": {"ζ = 0": [0, 0, 0, 71, 77, 78, 81, 90, 90, 91, 92, 93, 97, 97, 97, 109, 111, "…", 546, 547, 548, 551, 559], "ζ = 1/2*": [42, 44, 69, 75, 76, 78, 81, 82, 86, 89, 89, 90, 93, 94, 98, "…", 545, 548, 553, 560, 563], "ζ = 1": [66, 68, 70, 70, 75, 76, 79, 80, 80, 84, 87, 87, 87, 88, 89, "…", 544, 546, 561, 564, 565]}, "(0, ζ, 0)": {"ζ = 0": [0, 0, 0, 71, 77, 79, 80, 90, 90, 91, 92, 93, 97, 97, 97, 109, 111, "…", 546, 547, 548, 551, 553], "ζ = 1/2*": [42, 44, 70, 75, 76, 78, 81, 81, 85, 87, 89, 92, 94, 96, 98, "…", 545, 549, 556, 558, 560], "ζ = 1": [66, 68, 70, 70, 75, 76, 79, 80, 80, 84, 87, 87, 87, 88, 89, "…", 544, 546, 561, 564, 565]}, "(0, 0, ζ)": {"ζ = 0": [0, 0, 0, 71, 77, 78, 80, 90, 90, 91, 92, 93, 97, 97, 97, 110, 111, "…", 546, 547, 547, 551, 560], "ζ = 1/2*": [43, 44, 67, 75, 76, 78, 80, 82, 86, 88, 89, 90, 94, 95, 98, "…", 540, 550, 556, 558, 564], "ζ = 1": [66, 68, 70, 70, 75, 76, 79, 80, 80, 84, 87, 87, 87, 88, 89, "…", 544, 546, 561, 564, 565]}}, "density_of_states": {"bin_width_cm-1": 40, "percent_of_modes": [0, 5, 13, 10, 8, 5, 9, 10, 13, 6, 5, 0, 5, 7, 1]}, "mean_frequency_cm-1": 273, "mean_frequency_by_element_cm-1": {"La": 143, "Gd": 140, "O": 361}, "debye_temperature_of_the_mean_frequency_K": 523, "widest_gap_cm-1": 38, "branch_groups": [{"branches": 104, "range_cm-1": [0, 424], "kinetic_energy_percent": {"O": 54, "Gd": 29, "La": 17}}, {"branches": 16, "range_cm-1": [462, 565], "kinetic_energy_percent": {"O": 97}}], "zero_point_energy_meV_per_atom": 50.7, "vibrational_free_energy_meV_per_atom": {"50 K": 50, "100 K": 48, "200 K": 36, "298 K": 15, "600 K": -88, "1000 K": -283}, "vibrational_entropy_J_per_K_mol_atoms": {"50 K": 1.9, "100 K": 6.7, "200 K": 16.5, "298 K": 24.3, "600 K": 40.3, "1000 K": 52.6}, "isochoric_heat_capacity_J_per_K_mol_atoms": {"50 K": 4.1, "100 K": 10.2, "200 K": 17.9, "298 K": 21.1, "600 K": 23.9, "1000 K": 24.5}, "isochoric_specific_heat_at_298_K_J_per_g_K": 0.303, "mean_on_site_force_constant_N_per_m": {"La": 209, "Gd": 224, "O": 133}, "rms_displacement_along_one_axis_at_298_K_Å": {"La": 0.072, "Gd": 0.066, "O": 0.083}, "rms_displacement_along_one_axis_at_0_K_Å": {"La": 0.033, "Gd": 0.03, "O": 0.058}, "rms_displacement_by_axis_at_298_K_Å": {"La": {"a": 0.071, "b": 0.072, "c": 0.073}, "Gd": {"a": 0.067, "b": 0.067, "c": 0.066}, "O": {"a": 0.083, "b": 0.084, "c": 0.083}}}, "structure": {"cell": {"a": 11.013, "b": 11.004, "c": 11.021}, "sites": [["La", "4a", 0.0259, 0, 0.25], ["La", "8d", 0.2456, 0.248, 0.747], ["Gd", "4a", 0.5291, 0, 0.25], ["Gd", "4b", 0.25, 0.0315, 0], ["Gd", "4b", 0.25, 0.5278, 0], ["Gd", "4c", 0, 0.25, 0.4737], ["Gd", "4c", 0, 0.25, 0.9696], ["O", "8d", 0.1031, 0.355, 0.6204], ["O", "8d", 0.1104, 0.1524, 0.1169], ["O", "8d", 0.1187, 0.1044, 0.8536], ["O", "8d", 0.1246, 0.3897, 0.3583], ["O", "8d", 0.1464, 0.1199, 0.3989], ["O", "8d", 0.1462, 0.3803, 0.8935]], "relaxed_in": "r²SCAN", "starting_structure": "a guess, made by putting other elements into another crystal's structure, and relaxing or resizing it with learned potentials"}, "ground_state": {"method": "r²SCAN", "program": "dft", "energy_above_hull_meV_per_atom": 14, "magnetic_order": "ferrimagnetic", "kind_of_order_is_decided_in_this_method": false}, "notes_on_the_results": {"notes": ["The zone's boundary is listed only where a wave doubles the cell. The softest mode there has 54% of its kinetic energy on Gd, 35% on La and 11% on O.", "The remaining notes are on the crystal's structure and ground state.", "The magnetic order is undecided, since the lowest states are too close to rank with confidence.", "The gap depends on the order: in r²SCAN and on the same k-points, another state, with opposed spins and no net moment, has a gap that is 0.05 eV wider."]}, "run_times": {"this_property": ["r²SCAN single point, 276 runs (spin-polarised): from 41 s (40 atoms, 16 k-points) to 4.5 min (80 atoms, 8 k-points) on 16 vCPUs, summing to 8.5 h.", "PBEsol single point (40 atoms, 16 k-points, spin-polarised): 63 s on 4 vCPUs (AMD EPYC).", "PBEsol single point (40 atoms, 72 k-points, spin-polarised): 71 s on 16 vCPUs (AMD EPYC).", "PBEsol relaxation (40 atoms, 16 k-points, spin-polarised, 6 steps): 43 s on 16 vCPUs (AMD EPYC).", "PBEsol single point with band energies, 2 runs (40 atoms, 72 k-points, spin-polarised): 79 s (bands at 23 k-points) and 2.0 min (bands at 38 k-points) on 16 vCPUs (AMD EPYC).", "PBEsol DFPT permittivity and Born charges with their ground state (40 atoms, 3×3×3 k-mesh, spin-polarised): 28 min on 16 vCPUs (AMD EPYC).", "phonopy, phonon spectrum and thermal properties from given force constants (40 atoms): 19 s on 4 vCPUs (Intel Xeon).", "phonopy, phonon density of states from given force constants (40 atoms): 3 s on 4 vCPUs (Intel Xeon).", "phonopy, phonon dispersion from given force constants (40 atoms): 2 s on 4 vCPUs (Intel Xeon).", "Together these used 146 vCPU-hours."]}}